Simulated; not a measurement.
{"formula": "SrAl2Ge2O8", "space_group": "C2/c", "property": "relaxed structure and formation energy", "method": {"name": "r²SCAN", "program": "dft", "known_error": "On oxides and halides in our tests, it missed measured formation enthalpies by 0.07 eV per atom and volumes by 1% on average. Its competing phases and elements may have used any of our builds. Put on one zero, their energies agreed within 0.13 meV per atom in nine of ten, but about one magnetic run in fifty ended in another state."}, "notes": ["A learned potential took the relaxation's first steps, and DFT finished it. No distortion of lower symmetry was looked for, except any that an order of spins or orbitals brings, so the crystal may be unstable against one.", "The hull is built from a list of measured and predicted phases of these elements, in the same method. Most of those were relaxed by a learned potential and then loosely by DFT, which in a few left the potential's cell as it was.", "A label such as Al1 counts that element's sites, in the structure's order.", "The formation energy is relative to fcc Sr (ferromagnetic in r²SCAN, unlike the real metal; the moments lower that metal by about 8 meV per Sr atom), fcc Al, diamond Ge and O₂ molecules.", "Our list of phases has no other structure of this formula, so none was compared.", "The gap in r²SCAN is typically 20 to 30% too narrow, by our tests."], "structure": {"cell": {"a": 13.394, "b": 13.324, "c": 8.585, "beta": 100.21}, "sites": [["Sr", "8f", 0.1857, 0.25, 0.198], ["Al", "8f", 0.0798, 0.367, 0.5143], ["Al", "8f", 0.1363, 0.0759, 0.8885], ["Ge", "8f", 0.0798, 0.1345, 0.5119], ["Ge", "8f", 0.1384, 0.4239, 0.8914], ["O", "8f", 0.051, 0.1312, 0.9962], ["O", "8f", 0.0515, 0.3701, 0.9961], ["O", "8f", 0.1084, 0.2511, 0.4352], ["O", "8f", 0.1241, 0.0533, 0.3818], ["O", "8f", 0.1276, 0.4474, 0.3845], ["O", "8f", 0.1459, 0.1285, 0.7055], ["O", "8f", 0.1454, 0.3709, 0.7088], ["O", "8f", 0.2489, 0.1265, 0.9986]], "relaxed_in": "r²SCAN", "before_relaxation": {"source": "a guess, made by putting other elements into another crystal's structure, and relaxing or resizing it with learned potentials", "space_group": "C2/c", "cell": {"a": 13.432, "b": 13.322, "c": 8.639, "beta": 100.4}, "sites": [["Sr", "8f", 0.1838, 0.2494, 0.1969], ["Al", "8f", 0.0802, 0.3669, 0.5159], ["Al", "8f", 0.1358, 0.0771, 0.8902], ["Ge", "8f", 0.0802, 0.1346, 0.5131], ["Ge", "8f", 0.138, 0.4227, 0.8932], ["O", "8f", 0.0508, 0.133, 0.9973], ["O", "8f", 0.0514, 0.3678, 0.9968], ["O", "8f", 0.1113, 0.251, 0.4389], ["O", "8f", 0.1232, 0.0522, 0.3845], ["O", "8f", 0.1264, 0.4487, 0.3874], ["O", "8f", 0.1444, 0.128, 0.7068], ["O", "8f", 0.1445, 0.3716, 0.7102], ["O", "8f", 0.2491, 0.1279, 0.9986]]}}, "values": {"formation_energy_eV_per_atom": -2.667, "energy_above_hull_meV_per_atom": 12, "cohesive_energy_eV_per_atom": 5.7, "band_gap_eV": 4.6, "gap_is_direct": true, "least_direct_gap_eV": 4.6, "density_g_per_cm3": 3.66, "volume_Å3_per_atom": 14.5, "magnetic_order": "none", "dimensions_of_bonding": 3, "is_polar": false, "nearest_neighbours_Å": {"Ge–O": 1.72, "Al–O": 1.73, "Sr–O": 2.44}, "neighbours": {"Sr": "9 O (7 at 2.44 to 2.78 and 2 at 3.24 to 3.25 Å) [2 more O at 3.80 to 3.90 Å]", "Al1 and Al2": "4 O at 1.73 to 1.77 Å [AlO₄ tetrahedron, angles 98 to 118°]", "Ge1 and Ge2": "4 O at 1.72 to 1.76 Å [GeO₄ tetrahedron, angles 99 to 117°]", "O1, O2, O6 and O7": "1 Ge at 1.74 to 1.75 Å, 1 Al at 1.74 to 1.75 Å (Ge–O–Al 137 to 141°) and 1 Sr at 2.77 to 2.78 Å", "O3": "1 Ge at 1.75 Å, 1 Al at 1.76 Å (Ge–O–Al 124°) and 1 Sr at 2.44 Å", "O4 and O5": "1 Al at 1.73 to 1.75 Å, 1 Ge at 1.72 to 1.73 Å (Al–O–Ge 129 to 130°) and 1 Sr at 3.24 to 3.25 Å", "O8": "1 Ge at 1.76 Å, 1 Al at 1.77 Å (Ge–O–Al 135°) and 2 Sr at 2.62 Å"}, "shortest_distances_of_other_pairs_Å": {"Al–Ge": 3.1, "Sr–Ge": 3.48, "Sr–Al": 3.5, "Al–Al": 3.99}, "lowest_mixture_of_other_formulas": [{"formula": "Sr3Al2Ge4O14", "space_group": "P3", "share_of_atoms": 0.59, "formation_energy_eV_per_atom": -2.623, "structure_is_from": "our own calculations"}, {"formula": "Al2GeO5", "space_group": "P-1", "share_of_atoms": 0.41, "formation_energy_eV_per_atom": -2.762, "structure_is_by_analogy": true}], "energy_above_that_mixture_meV_per_atom": 12}, "notes_on_the_results": {"notes": ["Through its 9 O, Sr shares edges with 1 Sr, 3 Al and 3 Ge, and corners with 3 Al and 3 Ge. Through its 4 O, Al1 shares an edge with 1 Sr, and corners with 2 Sr and 4 Ge. Through its 4 O, Al2 shares edges with 2 Sr, and corners with 1 Sr and 4 Ge. Through its 4 O, Ge1 shares an edge with 1 Sr, and corners with 2 Sr and 4 Al. Through its 4 O, Ge2 shares edges with 2 Sr, and corners with 1 Sr and 4 Al.", "The relaxed crystal is itself among the listed phases, one built by analogy with a form of BaAl₂Ge₂O₈.", "No moments survive from a start with parallel spins.", "The band gap is direct, at Γ. The valence bands are as high at a point near k = (0.45, 0, 0.13), to within 0.01 eV. Here k is in the reciprocal axes of the conventional cell."]}, "run_times": {"relaxation_and_ground_state": ["The learned potential PET-MAD, first guess at the structure, which DFT may not use (52 atoms): 21 s on 4 vCPUs (Intel Xeon).", "r²SCAN single point, 2 runs (52 atoms): 16 s (18 k-points, spin-polarised) and 22 s (60 k-points) on 16 vCPUs (AMD EPYC).", "r²SCAN relaxation (52 atoms, 18 k-points, 4 steps): 16 s on 16 vCPUs (AMD EPYC).", "r²SCAN single point with band energies, 3 runs (52 atoms, 18 k-points): from 19 s (bands at 15 k-points) to 39 s (bands at 59 k-points) on 16 vCPUs (AMD EPYC), summing to 87 s.", "Together these used 39 vCPU-minutes."]}}